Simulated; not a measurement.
{"reaction": "PtCl2(CO)2 + SiH(CH3)3 → PtHCl(CO)2 + SiCl(CH3)3", "what": "Exchange of ligands in the gas: Cl on Pt changes places with H on the Si of SiH(CH3)3.", "about": "One reaction of two uncharged molecules in the gas. The first is a precursor for atomic layer or chemical vapour deposition, a fragment of one or the product of its earlier exchanges, and the other a co-reactant, etchant, by-product or radical that it may meet. Such reactions run where doses overlap, and are only analogues of those on a surface. The reaction was listed by rule, so the same pair may react faster in another way, and its molecules may never have been made. Each is taken as a monomer, though some, such as BH3 and many of Al's, dimerise. Formulas show which atoms are joined, and no multiple bonds.", "method": {"program": "PySCF 2.15.1, in Gaussian basis sets with density fitting. Elements beyond Kr have scalar-relativistic core potentials, and lighter ones no relativity.", "search": "The learned potential OrbMol-v2 searched each molecule's shapes, conformers and spins. It sought the path from random guesses with the bonds half made, and by drawing the free molecules together, and followed each saddle down on both sides. Isomers of one complex are taken to interconvert freely.", "structures": "The lowest few forms of each molecule and the lowest path's saddles were relaxed in ωB97X-D3(BJ), in def2-TZVP with def2-SVP on C and H. So were that path's intermediates, and the reactants' complex and the deepest one where the potential binds them by over 34 kJ/mol, in one whole spin. That functional also gave the harmonic vibrations (by finite differences), the dipoles, the Mayer bond orders and the Hirshfeld charges, whose free atoms are spherical, spin-restricted Hartree–Fock ones.", "energies": "Single points on those structures in def2-TZVPD, with no counterpoise correction. ωB97M-V is the main method, and each molecule has the spin that is lowest in it. Open shells are unrestricted, and so is a singlet saddle, pair's complex or molecule with a partly filled d shell, where ωB97X-D3(BJ) finds that lower. Those states were tested for stability only in that functional, from which the others start. The d⁰ molecules of Cr, Ru and Os were tested too, unless a doubt says otherwise, but are taken as open shells only where all four functionals prefer that by 8 kJ/mol or more, since exact exchange favours it. Other singlet molecules are restricted and untested. r²SCAN has no exact exchange, and usually puts barriers too low. Spin–orbit coupling is left out, but for the levels of free O, OH and halogen atoms, which are from separate first-order PBE0 runs in our DFT code.", "CCSD(T)": "On restricted Hartree–Fock orbitals with a frozen core, in def2-TZVPP, plus MP2's change on going to def2-QZVPP. It isn't extrapolated to a complete basis. Transition metals' outer s and p shells, and the d shells of Ga to Br and In to I, are correlated in these valence bases with no counterpoise correction, which overbinds their saddles and complexes (by up to 26 kJ/mol, or 39%, in a few tests in MP2).", "thermal_terms": "Ideal gases at 1 bar, of rigid rotors with unscaled harmonic vibrations, each in one conformer. The entropy of modes under about 100 cm⁻¹ is damped by Grimme's formula. All the methods share these terms.", "rates": "Transition-state theory from the free reactants over each saddle, with Eckart's tunnelling. That is in series with their meeting, as hard spheres 5 Å across, and with the products' parting, by detailed balance with such a meeting (or for a single product, with its falling apart at kT/h). They're forward rates, in the limit of high pressure, with any complex in a steady state. An error of 10 kJ/mol changes one eightfold at 300 °C. The shared entropies' error can be tenfold too, and isn't in the spread."}, "known_errors": ["Against measurements on small molecules, ωB97M-V missed three of our five marks. Its reaction enthalpies are off by 7 kJ/mol on average (8%) in 27 cases with no transition metal, which passed, and by 20 (24%) in 14 with one, which missed. Its 16 rates of abstraction are off threefold on average, which passed. Its 12 other rates are off twentyfold, and their changes between like cases by 106%, which missed. The worst are its only two of transition metals: Ti(NMe2)4 with NH3 is ten million times too slow, for no known reason, and Fe(CO)4 with H2, which changes spin, 20,000 times too fast. Its 20 activation energies are off by 7 kJ/mol (42%), which missed. In that order CCSD(T), which lacks that Ti case, is off by 6%, 16%, elevenfold, eightfold and 21%. Four more cases have no calculated rate. Nearly all the rates are of silanes and germanes, and none is of Mo, W, Ru, Rh or Ir, nor of an exchange between centres, a silylation, an addition to an oxo or a transfer of O.", "In 47 random cases with a rate, most of them small, a separate search from other random starts gave one over ten times higher in 1 (2%), by 300,000 times, and over ten times lower in 2.", "DFT refines only the potential's lowest saddle for a stage, unless that fails. "], "molecules": {"PtCl2(CO)2": {"spin": "singlet", "reacting_bonds": ["Pt–Cl 2.28 Å, order 0.81"], "charges_e": ["Pt +0.33"], "dipole_D": 5.68, "symmetry_number": 2}, "SiH(CH3)3": {"spin": "singlet", "reacting_bonds": ["Si–H 1.49 Å, order 0.94"], "charges_e": ["Si +0.36"], "dipole_D": 0.64, "symmetry_number": 3}, "PtHCl(CO)2": {"spin": "singlet", "reacting_bonds": ["Pt–H 1.58 Å, order 0.85"], "charges_e": ["Pt +0.22"], "dipole_D": 4.23, "symmetry_number": 1}, "SiCl(CH3)3": {"spin": "singlet", "reacting_bonds": ["Si–Cl 2.08 Å, order 1.09"], "charges_e": ["Si +0.39"], "dipole_D": 2.32, "symmetry_number": 3}}, "reaction_enthalpy_at_298_K_kJ_mol": {"ωB97M-V": -97.7, "PW6B95-D3(BJ)": -88.6, "PBE0-D3(BJ)": -89.9, "r²SCAN-D4": -86.0, "CCSD(T)": -91.3, "range": "11.7 kJ/mol, 13% of their mean size", "signs": "agree"}, "of_which_zero_point_kJ_mol": 0.4, "reaction_entropy_at_298_K_J_mol_K": 12.6, "ωB97M-V_reaction_free_energy_at_1_bar_kJ_mol": {"100 °C": -102.6, "200 °C": -104.0, "300 °C": -105.5, "400 °C": -107.0}, "paths": [{"whole_spin": "singlet", "tries": 240, "path": "The lowest found. A lower one may exist.", "another_search": "Those tries were in two searches, of which the other found no path.", "stages": [{"saddle_between": "the reactants' complex and the products' complex, by descents in DFT", "imaginary_mode_cm-1": "82i", "enthalpy_over_the_free_reactants_at_298_K_kJ_mol": {"ωB97M-V": 82.0, "PBE0-D3(BJ)": 82.8, "r²SCAN-D4": 88.6, "range": "6.6 kJ/mol, 8% of their mean size", "signs": "agree"}, "of_which_zero_point_kJ_mol": 2.9, "entropy_at_298_K_J_mol_K": -163.0, "parting": ["Pt–Cl 2.71 Å, order 0.29", "Si–H 1.72 Å, order 0.36"], "forming": ["Pt–H 1.64 Å, order 0.54", "Si–Cl 2.89 Å, order 0.26"], "other_bonds_between_the_two": ["Pt–Si 2.88 Å, order 0.19"], "charge_on_the_first_reactants_atoms_e": -0.13, "structure_Å": "Pt 0.00 0.00 0.00; C -1.64 0.53 -0.87; O -2.62 0.85 -1.33; C 0.48 -1.41 -1.21; O 0.79 -2.24 -1.91; Cl 2.16 0.93 -1.36; Cl -0.53 1.59 1.59; C 3.74 -1.05 0.68; H 4.54 -1.19 1.42; H 4.17 -0.68 -0.26; H 3.28 -2.04 0.50; Si 2.51 0.14 1.40; H 1.05 -0.70 1.05; C 2.10 -0.42 3.14; H 1.89 -1.50 3.20; H 2.98 -0.21 3.79; H 1.24 0.13 3.54; C 2.92 1.94 1.46; H 3.25 2.19 2.48; H 2.05 2.56 1.21; H 3.71 2.17 0.73"}]}], "rates": {"°C": [100, 200, 300, 400], "log10_rate_constant_cm3_per_molecule_and_s": {"ωB97M-V": [-26.6, -24.1, -22.4, -21.3], "PBE0-D3(BJ)": [-26.7, -24.2, -22.5, -21.3], "r²SCAN-D4": [-27.5, -24.8, -23.0, -21.8], "range": [0.9, 0.7, 0.6, 0.5]}, "ωB97M-V_log10_chance_per_collision": [-17.0, -14.6, -13.0, -11.9], "ωB97M-V_limited_at_300_°C_by": "a saddle", "ωB97M-V_tunnelling_factor_at_the_highest_saddle": [1.0, 1.0, 1.0, 1.0]}, "doubts": ["Some of these results are doubtful; see the notes after them."], "notes_on_the_results": {"doubts": ["The singlet saddle didn't converge in PW6B95-D3(BJ).", "Only one of the two searches found the lowest saddle, and it found no other near it. So this pair's saddles are easily missed, and a far lower one may exist."]}, "run_times": ["search over shapes, conformers and spins, with the learned potential OrbMol-v2, 4 runs (7 to 14 atoms): 17 to 29 s each on 4 vCPUs (AMD EPYC, Intel Xeon).", "ωB97X-D3(BJ) relaxations and vibrations, and single points in four functionals, in PySCF, 2 runs (7 atoms): 1,586 to 2,332 s each on 16 vCPUs (AMD EPYC).", "ωB97X-D3(BJ) relaxations and vibrations, and single points in four functionals, in PySCF (14 atoms): 213 s on 4 vCPUs (AMD EPYC).", "ωB97X-D3(BJ) relaxations and vibrations, and single points in four functionals, in PySCF (14 atoms): 279 s on 8 vCPUs (Intel Xeon).", "search for a reaction's path, with the learned potential OrbMol-v2, 2 runs (21 atoms): 895 to 1,453 s each on 16 vCPUs (AMD EPYC).", "ωB97X-D3(BJ) saddle search and vibrations, and single points in four functionals, in PySCF (21 atoms): 8,504 s on 16 vCPUs (AMD EPYC).", "CCSD(T) in a triple-zeta basis, and MP2 in that and a quadruple-zeta one, in PySCF, 2 runs (7 to 14 atoms): 504 to 822 s each on 16 vCPUs (AMD EPYC).", "CCSD(T) in a triple-zeta basis, and MP2 in that and a quadruple-zeta one, in PySCF, 2 runs (7 to 14 atoms): 434 to 525 s each on 8 vCPUs (AMD EPYC, Intel Xeon)."]}